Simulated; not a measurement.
{"series": "Paramagnetic Si on a site of P, at the charge 0, with S = 1/2", "what_changes": "the host or the site, and with them perhaps the atom that holds the spin", "about": "These values are gathered from the members' own records, and the series may have further members that aren't given here. A pair of members is compared in the methods that have both. The methods disagree on it if two put it in opposite orders, each by more than any stated margin, and it's otherwise too close to tell if one is within that margin. Signs are counted likewise. A percentage is null where the mean size is within the margin. Agreement between methods doesn't show that they're right.", "quantities": [{"quantity": "the isotropic hyperfine coupling of ²⁹Si, in MHz", "methods_and_checks": ["These are calculated by DFT in VASP, in HSE06, a dielectric-dependent PBE0, r²SCAN and PBEsol, all at HSE06's static structure, with no spin–orbit coupling. Even in the hybrids, a small isotropic part can be off by tens of per cent or more for that reason, as each record's tests on radicals show. Each cell has one k-point. For the same spin density a coupling goes as 1/S. Against measured couplings, HSE06's median error in size was 7% for nuclei other than transition-metal guests' own, which passed our check, and 39% for those, which missed it: d³ and d⁵ ions were too small, and the d⁷ and d⁸ ions of Co, Ni and Cu too large."], "members": [{"member": "Si_P(0) in zinc-blende GaP", "note": "its one k-point may be rough; its spin is spread widely", "HSE06": -1.08, "DD-PBE0": -3.4, "r²SCAN": -16.1}, {"member": "Si_P(0) in zinc-blende InP", "note": "its one k-point may be rough", "HSE06": -2.45, "DD-PBE0": -3.96, "r²SCAN": -18.6}]}, {"quantity": "the net spin in the space that is nearer to the guest than to any other atom, in electrons", "methods_and_checks": ["These are calculated by DFT in VASP, in HSE06, a dielectric-dependent PBE0, r²SCAN and PBEsol, all at HSE06's static structure, with no spin–orbit coupling. Even in the hybrids, a small isotropic part can be off by tens of per cent or more for that reason, as each record's tests on radicals show. Each cell has one k-point. For the same spin density a coupling goes as 1/S. Against measured couplings, HSE06's median error in size was 7% for nuclei other than transition-metal guests' own, which passed our check, and 39% for those, which missed it: d³ and d⁵ ions were too small, and the d⁷ and d⁸ ions of Co, Ni and Cu too large."], "members": [{"member": "Si_P(0) in zinc-blende GaP", "note": "its one k-point may be rough; its spin is spread widely", "HSE06": 0.218, "DD-PBE0": 0.173, "r²SCAN": 0.166, "PBEsol": 0.126}, {"member": "Si_P(0) in zinc-blende InP", "note": "its one k-point may be rough", "HSE06": 0.28, "DD-PBE0": 0.22, "r²SCAN": 0.213, "PBEsol": 0.154}], "agreement": {"margin": 0.02, "all methods": {"on_each_member's_sign": {"agree": 2, "disagree": 0}, "on_each_pair's_order": {"agree": 1, "disagree": 0}}, "DD-PBE0 against HSE06": {"on_each_member's_sign": {"agree": 2, "disagree": 0}, "on_each_pair's_order": {"agree": 1, "disagree": 0}, "mean_difference": -0.0525, "mean_absolute_difference_as_percent_of_the_mean_size": 21.1, "mean_absolute_difference_in_changes_between_members_as_percent_of_their_mean_size": 24.2}, "r²SCAN against HSE06": {"on_each_member's_sign": {"agree": 2, "disagree": 0}, "on_each_pair's_order": {"agree": 1, "disagree": 0}, "mean_difference": -0.0595, "mean_absolute_difference_as_percent_of_the_mean_size": 23.9, "mean_absolute_difference_in_changes_between_members_as_percent_of_their_mean_size": 24.2}, "PBEsol against HSE06": {"on_each_member's_sign": {"agree": 2, "disagree": 0}, "on_each_pair's_order": {"agree": 1, "disagree": 0}, "mean_difference": -0.109, "mean_absolute_difference_as_percent_of_the_mean_size": 43.8, "mean_absolute_difference_in_changes_between_members_as_percent_of_their_mean_size": 54.8}}}]}